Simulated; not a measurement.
{"formula": "RaPtTeO6", "space_group": "P312", "property": "effective masses", "method": {"name": "r²SCAN without spin–orbit coupling or phonons, as the bare bands' conductivity masses, averaged over each edge's carriers at 300 K", "program": "The DFT code and BoltzTraP2 26.3.1"}, "notes": ["A carrier's mass is the harmonic mean over directions.", "The distance to the next band is the least at one k-point, among the states within 0.1 eV of the edge.", "Spin–orbit coupling on its heavy atoms can change the masses markedly.", "Coordinates of k are in the reciprocal axes of the conventional cell.", "The remaining notes are on the crystal's structure and ground state.", "Nearly all the compounds of Ra from which the hull is built are copies of like elements' compounds, so a missing competing phase is likelier than usual.", "In our tests on compounds of Rh, Ir, Pd, Pt or Au with oxygen or a halogen, the gap in r²SCAN was typically 30 to 50% narrower than HSE06's, which may itself be too wide.", "With spin–orbit coupling a gap in r²SCAN is usually too narrow, so it needn't be nearer the real one than the gap without."], "caution": "Some of these results are doubtful; see the notes after them.", "values": {"electron_mass_mₑ": 1.8, "electron_masses_by_direction_mₑ": {"in the ab plane": 1.3, "along c": 7.0}, "electron_density_of_states_mass_mₑ": 3.1, "effective_density_of_conduction_states_at_300_K_per_cm3": 1.3e+20, "conduction_bottom_at": "near k = (0.33, 0.33, 0.07)", "distance_to_the_next_conduction_band_eV": 0.59, "hole_mass_mₑ": 7.5, "hole_masses_by_direction_mₑ": {"in the ab plane": 8.9, "along c": 5.7}, "hole_density_of_states_mass_mₑ": 12, "effective_density_of_valence_states_at_300_K_per_cm3": 1.1e+21, "valence_top_at": "M", "distance_to_the_next_valence_band_eV": 0.07}, "structure": {"cell": {"a": 5.268, "c": 6.022}, "sites": [["Ra", "1a", 0, 0, 0], ["Pt", "1d", "1/3", "2/3", 0.5], ["Te", "1f", "2/3", "1/3", 0.5], ["O", "6l", 0.379, 0.01, 0.681]], "relaxed_in": "r²SCAN", "starting_structure": "a guess, made by putting other elements into another crystal's structure, with its cell estimated from like compounds, by learned potentials and a fit to DFT's volumes"}, "ground_state": {"method": "r²SCAN", "program": "dft", "energy_above_hull_meV_per_atom": 0, "magnetic_order": "none"}, "notes_on_the_results": {"notes": ["HSE06 puts the valence top near k = (0.33, 0.33, 0.03), so the holes' masses may differ from these.", "With spin–orbit coupling the valence top is at K, so the holes' masses may differ from these."], "on_the_method": {"known_error": "We have no test on bands as narrow as its holes', whose masses depend strongly on the functional, and whose real carriers often hop as small polarons."}}, "run_times": {"this_property": ["r²SCAN single point with band energies, 3 runs (9 atoms, 81 k-points): from 14 s (bands at 1 k-point) to 26 s (bands at 55 k-points) on 4 vCPUs (Intel Xeon), summing to 62 s.", "r²SCAN single point with band energies, 3 runs (9 atoms, 81 k-points): from 11 s (bands at 320 k-points) to 29 s (bands at 230 k-points) on 16 vCPUs, summing to 68 s.", "BoltzTraP2, band interpolation and Boltzmann transport (9 atoms, 4 bands, 287 irreducible k-points): 6 s on 4 vCPUs (AMD EPYC).", "Together these used 23 vCPU-minutes."]}}